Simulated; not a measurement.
{"formula": "MgCd3O4", "space_group": "Cmmm", "property": "Seebeck coefficient against doping and temperature", "of": {"carriers": "electrons"}, "method": {"name": "Boltzmann equation at a constant relaxation time, on r²SCAN's bands with spin–orbit coupling", "program": "The DFT code and BoltzTraP2 26.3.1", "known_error": "In our tests on 18 doped crystals with gaps under 1 eV in r²SCAN, it missed 76 measured coefficients by 24 μV/K in the median, and nine in ten by under 100."}, "notes": ["BoltzTraP2 interpolated the bands from 588 k-points that symmetry leaves distinct, and misses further points near the edges by about 1 meV.", "The undoped values hang on the gap, and the coefficient above all on the assumption that electrons and holes have the same relaxation time. At 300 K they hold only for a perfect crystal, since a real one's defects can outnumber so few carriers. At 300 K the coefficient can be tens of μV/K off, since the sums count no state over 18 kT from the Fermi level.", "Each mass is that of one parabolic band with as many electrons and the same conductivity or Seebeck coefficient. Those are of the electrons alone, and count the undoped crystal's own among them.", "The values without an axis are for grains of all orientations side by side.", "While one sign of carrier conducts, the coefficient depends on how the relaxation time changes with energy, and not on its length. The second set of values has scattering in proportion to the density of states, which in doped crystals missed measurements by more, nearly always falling short, and sometimes had the wrong sign.", "The highest power factor is sought among the dopings of 10¹⁷ to 10²¹ per cm³ that give the coefficient the carriers' own sign, and leave the Fermi level within 0.5 eV of the gap.", "Doping only moves the Fermi level in the static crystal's bands, which is crude at 10²¹ per cm³. Phonon drag and polarons are left out, and whether the crystal can be so doped or so heated isn't calculated.", "The remaining notes are on the crystal's structure and ground state.", "The gap of an oxide of Zn, Cd, In or tetravalent Sn in r²SCAN is often half the real one."], "caution": "Some of these results are doubtful; see the notes after them.", "structure": {"cell": {"a": 6.524, "b": 9.219, "c": 3.245}, "sites": [["Mg", "2a", 0, 0, 0], ["Cd", "2b", 0.5, 0, 0], ["Cd", "4f", 0.25, 0.25, 0.5], ["O", "4h", 0.2318, 0, 0.5], ["O", "4i", 0, 0.237, 0]], "relaxed_in": "r²SCAN", "starting_structure": "a guess, made by putting other elements into another crystal's structure, and relaxing or resizing it with learned potentials"}, "values": {"net_doping_per_cm3": [1e+18, 1e+19, 1e+20, 1e+21], "seebeck_coefficient_microvolt_per_K": {"300 K": [-285, -114, -30, null], "600 K": [-329, -188, -59, null], "900 K": [-146, -205, -87, null]}, "seebeck_coefficient_with_scattering_by_density_of_states_microvolt_per_K": {"300 K": [-236, -79, -14, null], "600 K": [-312, -141, -29, null], "900 K": [-249, -177, -47, null]}, "seebeck_coefficient_by_axis_microvolt_per_K": {"a": {"300 K": [-285, -114, -30, null], "600 K": [-336, -188, -59, null], "900 K": [-162, -208, -87, null]}, "b": {"300 K": [-285, -114, -30, null], "600 K": [-318, -187, -59, null], "900 K": [-122, -200, -86, null]}, "c": {"300 K": [-285, -114, -30, null], "600 K": [-334, -187, -59, null], "900 K": [-156, -206, -86, null]}}, "conductivity_over_relaxation_time_1e18_per_ohm_m_s": {"300 K": [0.14, 1.4, 11, null], "600 K": [0.16, 1.3, 11, null], "900 K": [0.66, 1.4, 11, null]}, "conductivity_over_relaxation_time_by_axis_1e18_per_ohm_m_s": {"a": {"300 K": [0.14, 1.4, 12, null], "600 K": [0.16, 1.3, 11, null], "900 K": [0.66, 1.4, 11, null]}, "b": {"300 K": [0.14, 1.3, 11, null], "600 K": [0.16, 1.3, 11, null], "900 K": [0.68, 1.4, 11, null]}, "c": {"300 K": [0.14, 1.3, 11, null], "600 K": [0.15, 1.3, 11, null], "900 K": [0.64, 1.4, 11, null]}}, "undoped_seebeck_coefficient_microvolt_per_K": {"300 K": -498, "600 K": -207, "900 K": -120}, "undoped_seebeck_coefficient_with_scattering_by_density_of_states_microvolt_per_K": {"300 K": -833, "600 K": -399, "900 K": -258}, "undoped_seebeck_coefficient_by_axis_microvolt_per_K": {"a": {"300 K": -627, "600 K": -244, "900 K": -138}, "b": {"300 K": -296, "600 K": -148, "900 K": -92}, "c": {"300 K": -610, "600 K": -235, "900 K": -131}}, "undoped_conductivity_over_relaxation_time_1e18_per_ohm_m_s": {"300 K": 0.00014, "600 K": 0.065, "900 K": 0.61}, "undoped_conductivity_over_relaxation_time_by_axis_1e18_per_ohm_m_s": {"a": {"300 K": 0.00013, "600 K": 0.064, "900 K": 0.61}, "b": {"300 K": 0.00016, "600 K": 0.069, "900 K": 0.63}, "c": {"300 K": 0.00013, "600 K": 0.062, "900 K": 0.59}}, "undoped_carriers_of_each_sign_per_cm3": {"300 K": 820000000000000.0, "600 K": 3.9e+17, "900 K": 3.9e+18}, "fermi_level_above_the_conduction_band_bottom_eV": {"300 K": [-0.02, 0.08, 0.36, null], "600 K": [-0.09, 0.05, 0.35, null], "900 K": [-0.07, 0.02, 0.34, null]}, "conductivity_mass_in_electron_masses": {"300 K": [0.2, 0.21, 0.25, null], "600 K": [0.21, 0.22, 0.25, null], "900 K": [0.22, 0.23, 0.26, null]}, "seebeck_mass_in_electron_masses": {"300 K": [0.19, 0.2, 0.21, null], "600 K": [0.2, 0.2, 0.22, null], "900 K": [0.2, 0.2, 0.22, null]}, "highest_power_factor_over_relaxation_time_1e10_W_per_m_K2_s": {"300 K": 1.8, "600 K": 4.9, "900 K": 8.8}, "doping_at_that_power_factor_per_cm3": {"300 K": 8e+18, "600 K": 2e+19, "900 K": 5e+19}, "seebeck_coefficient_at_that_power_factor_microvolt_per_K": {"300 K": -131, "600 K": -132, "900 K": -127}, "gap_of_these_bands_eV": 0.5}, "ground_state": {"method": "r²SCAN", "program": "dft", "energy_above_hull_meV_per_atom": 61, "magnetic_order": "none"}, "notes_on_the_results": {"notes": ["The undoped crystal's own electrons and holes change the coefficient by 10 μV/K or more up to 10¹⁸ per cm³ at 600 K and up to 10¹⁹ at 900 K, and the second set's often at heavier doping and lower temperature too. Those values hang on the gap, and on giving electrons and holes the same relaxation time. r²SCAN usually makes a gap too narrow. HSE06 gives these bands a gap of 1.33 eV.", "The bands have a gap of 0.50 eV, against a gap of 0.51 eV without spin–orbit coupling.", "Within 0.3 eV of their bottom, the conduction bands have minima at Γ (one valley).", "A null Seebeck coefficient at one doping is where the Fermi level would lie over 0.5 eV beyond the gap, which wasn't calculated.", "The remaining notes are on the crystal's structure and ground state.", "Learned potentials relaxed some other structures of this formula and put them higher, and DFT didn't calculate them, so one may still be lower."]}, "run_times": {"this_property": ["r²SCAN+SOC single point with band energies, 4 runs (8 atoms, 225 k-points): from 8 s (bands at 4 k-points) to 37 s (bands at 284 k-points) on 16 vCPUs, summing to 74 s.", "BoltzTraP2, band interpolation and Boltzmann transport (8 atoms, 5 bands, 588 irreducible k-points): 29 s on 4 vCPUs (AMD EPYC).", "BoltzTraP2, band interpolation and search for valleys (8 atoms, 5 bands, 588 irreducible k-points): 26 s on 4 vCPUs (AMD EPYC).", "Together these used 23 vCPU-minutes."]}}